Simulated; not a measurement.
{"formula": "Cs3AuPo", "space_group": "P6_3/m", "property": "Bader charges", "method": {"name": "r²SCAN+rVV10, with Bader's analysis of the density", "program": "our DFT code", "known_error": "In our tests on over 100 crystals, our DFT code's and VASP's mean charges of an element differed by 0.01 e in the median, and by about 0.3 e at most, in perchlorates, where our DFT code's match a calculation with all the electrons."}, "notes": ["A Bader charge is not an oxidation state: in a salt it's usually smaller, and in an alloy it also counts how the atoms share the space.", "Our own script averages the atoms' charges, and gives any maximum of the density on a bond between two like atoms of a non-metal or metalloid to those atoms.", "Electrons between the atoms, as in an electride, count as an atom's unless the density has a maximum there.", "The values leave out spin–orbit coupling.", "The remaining notes are on the crystal's structure and ground state.", "Nearly all the compounds of Po from which the hull is built are copies of like elements' compounds, so a missing competing phase is likelier than usual."], "structure": {"cell": {"a": 10.068, "c": 5.436}, "sites": [["Cs", "6h", 0.3711, 0.077, 0.25], ["Au", "2a", 0, 0, 0.25], ["Po", "2c", "1/3", "2/3", 0.25]], "relaxed_in": "r²SCAN+rVV10", "starting_structure": "a guess, made by putting other elements into another crystal's structure, with its cell estimated from like compounds, by learned potentials and a fit to DFT's volumes"}, "values": {"mean_charges_e": {"Cs": 0.7, "Au": -0.69, "Po": -1.42}, "mean_basin_volumes_Å3": {"Cs": 43.8, "Au": 39.0, "Po": 67.9}}, "ground_state": {"method": "r²SCAN+rVV10", "program": "our DFT code", "energy_above_hull_meV_per_atom": 24, "magnetic_order": "none"}, "notes_on_the_results": {"notes": ["The remaining notes are on the crystal's structure and ground state.", "The crystal's relaxation began in space group P2_1/m with 10 atoms in the primitive cell, and ended within 0.03 Å of the higher symmetry of space group P6_3/m."]}, "run_times": {"this_property": ["Our DFT code, r²SCAN+rVV10 single point with Bader charges (10 atoms, 180 k-points): 26 s on 16 vCPUs (Intel Xeon)."]}}